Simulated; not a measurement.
{"formula": "Sr2ZnAs2", "space_group": "Ibam", "property": "effective masses", "method": {"name": "r²SCAN+rVV10 without spin–orbit coupling or phonons, as the bare bands' conductivity masses, averaged over each edge's carriers at 300 K", "program": "The DFT code and BoltzTraP2 26.3.1", "known_error": "In our tests against HSE06 with spin–orbit coupling, r²SCAN's mean masses were 8% off for the electrons of 12 semiconductors and 13% off for the holes of nine, which were mostly too light."}, "notes": ["A carrier's mass is the harmonic mean over directions.", "The distance to the next band is the least at one k-point, among the states within 0.1 eV of the edge.", "Coordinates of k are in the reciprocal axes of the conventional cell."], "caution": "The crystal's structure or ground state is in some doubt; see the notes after the results.", "structure": {"cell": {"a": 6.569, "b": 12.768, "c": 6.334}, "sites": [["Sr", "8j", 0.1949, 0.3605, 0], ["Zn", "4a", 0, 0, 0.25], ["As", "8j", 0.2118, 0.1131, 0]], "relaxed_in": "r²SCAN+rVV10", "starting_structure": "a guess, made by putting other elements into another crystal's structure, and relaxing or resizing it with learned potentials"}, "values": {"electron_mass_mₑ": 0.63, "electron_masses_by_direction_mₑ": {"along b": 0.35, "along c": 0.92, "along a": 1.2}, "electron_density_of_states_mass_mₑ": 0.71, "effective_density_of_conduction_states_at_300_K_per_cm3": 1.5e+19, "conduction_bottom_at": "zone-boundary point k = (0, 1, 0)", "distance_to_the_next_conduction_band_eV": 0.29, "hole_mass_mₑ": 0.63, "hole_masses_by_direction_mₑ": {"along b": 0.37, "along c": 0.88, "along a": 1.1}, "hole_density_of_states_mass_mₑ": 0.86, "effective_density_of_valence_states_at_300_K_per_cm3": 2e+19, "valence_top_at": "Γ", "distance_to_the_next_valence_band_eV": 0.0}, "ground_state": {"method": "r²SCAN+rVV10", "program": "dft", "energy_above_hull_meV_per_atom": 0, "magnetic_order": "none"}, "notes_on_the_results": {"notes": ["The remaining notes are on the crystal's structure and ground state.", "At its size, the gap in r²SCAN+rVV10 is typically 20 to 40% too narrow, by our tests, and can be under half the real one."]}, "run_times": {"this_property": ["r²SCAN+rVV10 single point with band energies, 6 runs (10 atoms, 96 k-points): from 10 s (bands at 40 k-points) to 27 s (bands at 320 k-points) on 16 vCPUs (AMD EPYC), summing to 1.8 min.", "BoltzTraP2, band interpolation and Boltzmann transport (10 atoms, 5 bands, 675 irreducible k-points): 25 s on 4 vCPUs (AMD EPYC).", "Together these used 30 vCPU-minutes."]}}